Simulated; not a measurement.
{"formula": "Cu3SiSeS3", "space_group": "Cm", "property": "orbital make-up of the electronic states", "method": {"name": "r²SCAN, with Löwdin's projections of the states", "program": "our DFT code", "known_error": "In our tests on 61 crystals, our DFT code and VASP agreed within 0.05 eV on a centre and 1 point on a share nine times in ten, but another choice of orbitals often changes a share by 10 to 60% of itself, and typically moves a centre by 0.1 eV, or by 0.3 for an early metal's d and 0.7 for a metal's p."}, "notes": ["Our DFT code projects the states on free atoms' orbitals, made orthogonal by Löwdin's method, and our own script averages over energy, so counts and shares are approximate.", "A shell's centre is the mean energy of the middle 80% of its filled states, over all its element's atoms, and its marks are the means around their 10% and 90% points. Its count includes its share of the bonds, so a formally empty shell has one too.", "Energies are from the Fermi level, and states are counted down to −12 eV, or −17 for Si 3p, Se 4p and S 3p. A shell may have gaps between its marks, so its centre is a mean and needn't be a level. Weight in a distant band can pull a mark far out, and the centre too.", "Densities of states are of both spins, and are converged to about 5%, except beside narrow peaks and in dips. Those at the Fermi level are averaged over about 0.1 eV, so beside a steep edge they take in its tail.", "The rest of the states lies in shells that aren't named, such as most elements' outer s, or in no orbital, as between the atoms. Most metals' empty p shells aren't projected on, so their neighbours' counts and shares take in part of that weight.", "These states are calculated without spin–orbit coupling, which would split Se 4p."], "values": {"filled_shells": {"Cu 3d": {"electrons_per_atom": 9.7, "centre_eV": -2.13, "lower_mark_eV": -4.0, "upper_mark_eV": -0.9}, "Si 3p": {"electrons_per_atom": 2.2, "centre_eV": null, "lower_mark_eV": null, "upper_mark_eV": -2.1}, "Se 4p": {"electrons_per_atom": 4.7, "centre_eV": -3.53, "lower_mark_eV": -6.1, "upper_mark_eV": -0.5}, "S 3p": {"electrons_per_atom": 4.8, "centre_eV": -4.17, "lower_mark_eV": -6.6, "upper_mark_eV": -0.8}}, "states_at_the_fermi_level_per_eV_per_atom": 0.78, "mean_states_per_eV_per_atom_in_ranges_from_the_fermi_level": {"−1.5 to 0 eV": 0.96, "−0.3 to 0 eV": 0.73, "0 to 0.3 eV": 0.41, "0 to 1.5 eV": 0.083}, "shares_at_the_fermi_level_percent": {"Cu 3d": 44, "S 3p": 34, "Se 4p": 17, "Si 3p": 1, "the rest": 4}, "states_at_the_fermi_level_per_eV_per_atom_of_its_element": {"Cu 3d": 0.92, "Si 3p": 0.052, "Se 4p": 1.07, "S 3p": 0.7}}, "structure": {"cell": {"a": 7.477, "b": 7.376, "c": 6.444, "beta": 125.28}, "sites": [["Cu", "2a", 0, 0, 0], ["Cu", "4b", 0.0036, 0.2653, 0.523], ["Si", "2a", 0.4891, 0, 0.007], ["Se", "2a", 0.8652, 0, 0.2612], ["S", "2a", 0.3746, 0, 0.2472], ["S", "4b", 0.3753, 0.2375, 0.7679]], "relaxed_in": "r²SCAN", "starting_structure": "a guess, made by putting other elements into another crystal's structure, and relaxing or resizing it with learned potentials"}, "ground_state": {"method": "r²SCAN", "program": "our DFT code", "energy_above_hull_meV_per_atom": 4, "magnetic_order": "none"}, "notes_on_the_results": {"notes": ["Part of Si 3p lies far down, among the s bands, which pull its lower mark down to −14.0 eV, and can pull its centre too, which comes out at −7.30 eV, so neither is given as a value.", "Within 1.5 eV of the Fermi level the density of states, per eV and atom and averaged over about 0.1 eV, is highest (1.56) at the lower end of that range. Within 1.5 eV of the Fermi level it is lowest (0.000) at +1.35 eV."]}, "run_times": {"this_property": ["Our DFT code, r²SCAN single point with density of states (8 atoms, 8×8×8 k-mesh, 14×14×14 k-mesh for the density of states): 54 s on 16 vCPUs (AMD EPYC)."]}}